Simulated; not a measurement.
{"material": "Fm-3m Cs₂GeF₆(110) on Fd-3m C(110)", "family": "junctions of semiconductors and insulators", "design": {"substrate": "C", "film": "Cs2GeF6", "fit": 1}, "method": "One abrupt interface between two stoichiometric slabs in vacuum, at 0 K, with the film strained to the substrate. Indices are on the axes of each space group's standard setting. Each crystal was relaxed beforehand in r²SCAN+rVV10 in VASP. The learned potential PET-MAD ranked its faces and endings, and with D3 chose the arrangement, and but for magnetic metals and some other magnets set the film's thinning and inner displacements and each slab's far face, which DFT holds as they are. r²SCAN+rVV10 in our DFT code (PAW, 480 eV, dipole correction) relaxed up to 6 Å on each side of the interface, and the same atoms of each slab alone, for up to three pairs of endings. The values are those of the pair with the highest work of separation less the cost of its two cuts, which is the potential's less what the bare slabs gain in DFT. A bare slab of diamond, Si, Ge or SiC is then run again, as a single point, from alternating spins on its atoms that lack a fourth neighbour. If that lowers it by over 0.02 J/m², the joined cell is run from the same start. A cell that spin lowers by over 0.005 J/m², and leaves with a force of over 0.3 eV/Å, is relaxed again with it, and each cell's lowest state counts. That is done for the first pair of endings, and for any other that trails it by less than the first's bare slabs gain plus 0.15 J/m², and their ranking then counts each joined cell's gain too. Band edges are those of the unstrained bulk crystals in HSE06, plus any spin–orbit shift, lined up by the atoms' potentials in each slab's middle, and followed to the interface along any field there. The spin–orbit shifts of Cs₂GeF₆ are from r²SCAN in VASP.", "check_against_measurements": {"summary": "The valence offsets were compared with published measurements on 103 pairs, whatever face was measured, and the conduction offsets on 40, many of them derived from measured gaps. They were 0.91 and 0.93 eV off (root mean square). Half of the valence offsets were within 0.38 eV, but 19 missed by over 1 eV, and the worst by 3.9 eV. Sorted afterwards, those with a face that is said to be made neutral by a partly filled plane, or with a warning of a field, did no better than predicting no change, and those with a gap of over 6 eV were about 1.2 eV off. The work and the dipole are unchecked. About a fifth of the library was added after this comparison: most of its magnets, ordered alloys and semimetals, every crystal of over 24 atoms, and those with Pr, Nd or a noble gas.", "properties": {"valence offset": {"bar": "missed, with a mean error in a change of 0.92 eV, against a bar of 0.35 and 1.76 for predicting no change", "least_change_taken_as_resolved": "0.95 eV"}, "conduction offset": {"bar": "missed, with a mean error in a change of 0.70 eV, against a bar of 0.35 and 1.42 for predicting no change", "least_change_taken_as_resolved": "0.95 eV"}}}, "known_limit": "Our DFT code often warns that a k-mesh, which is shifted off Γ, lacks the crystal's symmetry. For 107 bulk crystals with that warning, the HSE06 gaps were within 0.1 eV of VASP's. Its effect on the slabs is untested.", "warnings": ["Nothing tests how far the two crystals would react in time, or whether this interface could be grown. Other faces, endings or oxygen contents can give very different values."], "caution": "Some of these results are doubtful; see the notes after them.", "substrate": {"formula": "C", "space_group": "Fd-3m", "lattice_lengths_A": [3.559, 3.559, 3.559], "face": "(110)", "cells_in_the_ending": 1, "outer_planes_before_relaxing": "C₂, C₂ at 1.3 Å, C₂ at 2.5 Å", "hse06_gap_eV": 5.3, "r2scan_rvv10_gap_without_spin_orbit_coupling_eV": 4.34, "spin_orbit_coupling_included": false, "bare_ionisation_energy_eV": 6.65, "bare_electron_affinity_eV": 1.35}, "film": {"formula": "Cs2GeF6", "space_group": "Fm-3m", "lattice_lengths_A": [8.836, 8.836, 8.836], "face": "(110)", "cells_in_the_ending": 1, "outer_planes_before_relaxing": "F₂, Cs₂GeF₂ at 1.3 Å, F₂ at 2.6 Å", "on_the_relaxed_bare_face": "each element's outermost atom lies at a depth of 0.0 Å for F, 1.2 Å for Ge and 1.2 Å for Cs", "note": "The lattice lengths are the unstrained crystal's, and the bare levels the strained film's.", "hse06_gap_eV": 8.79, "r2scan_rvv10_gap_without_spin_orbit_coupling_eV": 7.32, "spin_orbit_coupling_included": true, "bare_ionisation_energy_eV": 10.18, "bare_electron_affinity_eV": 1.39}, "fit": "1 cell of Cs₂GeF₆(110) on 6 of C(110), with [1-10] along [1-1-1], in 53.7 Å² and 198 atoms; the film is strained by −1.3% and −1.3% in the plane and +1.3% along its normal", "values": {"valence_offset_eV": -3.47, "conduction_offset_eV": 0.01, "work_of_separation_J_per_m2": 0.23, "shortest_distance_across_A": 2.63, "interface_dipole_eV": 0.05, "alignment": "between types I and II, as the two conduction edges are nearly level"}, "standard_errors": {}, "definitions": {"valence_offset_eV": "The film's valence edge less the substrate's.", "conduction_offset_eV": "The film's conduction edge less the substrate's.", "work_of_separation_J_per_m2": "The energy to part the interface into two relaxed slabs, with the film still strained.", "shortest_distance_across_A": "The shortest distance between an atom of the substrate and one of the film.", "interface_dipole_eV": "How far joining raises the film's levels against the substrate's, from where a common vacuum level puts them."}, "search": ["the learned potential PET-MAD, with D3's dispersion, relaxed 32 placings, and has a work of separation of 0.23 J/m² for this one", "C ends, before relaxing and in one cell of its face, in C₂, C₂ at 1.3 Å, C₂ at 2.5 Å", "Cs₂GeF₆ ends, before relaxing and in one cell of its face, in F₂, Cs₂GeF₂ at 1.3 Å, F₂ at 2.6 Å", "the far face of C, away from the interface, is capped with hydrogen, which the count of atoms includes"], "other_endings": [], "bonding": "shortest distance across 2.63 Å (F–C, the film's atom first); contacts within 1.17 times their covalent radii and 0.7 Å of both atoms' shortest: none", "structure": {"cell_A": [[5.033, 3.559, 0.0], [-5.033, 7.118, 0.0], [0.0, 0.0, 48.0]], "symbols": "C C C C C C C C C C C C C C C C C C C C C C H H C C C C C C C C C C C C C C C C C C C C C C H H C C C C C C C C C C C C C C C C C C C C C C H H C C C C C C C C C C C C C C C C C C C C C C H H C C C C C C C C C C C C C C C C C C C C C C H H C C C C C C C C C C C C C C C C C C C C C C H H F F Cs Cs Ge F F F F F F Cs Cs Ge F F F F F F Cs Cs Ge F F F F F F Cs Cs Ge F F F F F F Cs Cs Ge F F F F F F Cs Cs Ge F F F F", "substrate_atoms": 144, "positions_from_the_learned_potential_A": [[-1.26, 6.21, 8.02], [-2.52, 5.36, 8.02], [-2.52, 4.44, 9.25], [-1.26, 3.56, 9.25], [-1.26, 6.23, 10.51], [-2.52, 5.34, 10.51], [-2.52, 4.45, 11.76], [-1.26, 3.56, 11.76], [-1.26, 6.23, 13.02], [-2.52, 5.34, 13.02], [-2.52, 4.45, 14.28], [-1.26, 3.56, 14.28], [-1.26, 6.23, 15.54], [-2.52, 5.34, 15.54], [-2.52, 4.45, 16.79], [-1.26, 3.56, 16.79], [-1.26, 6.23, 18.05], [-2.51, 5.34, 18.04], [-2.52, 4.42, 19.33], [-1.26, 3.6, 19.34], [-1.25, 6.11, 20.39], [-2.51, 5.43, 20.43], [-1.26, 6.81, 7.11], [-2.52, 4.76, 7.11], [-1.26, 9.77, 8.02], [2.52, 1.8, 8.02], [-2.52, 8.0, 9.25], [-1.26, 7.12, 9.25], [-1.26, 9.79, 10.51], [-2.52, 8.9, 10.51], [-2.52, 8.01, 11.76], [-1.26, 7.12, 11.76], [3.77, 2.67, 13.02], [-2.52, 8.9, 13.02], [-2.52, 8.01, 14.28], [-1.26, 7.12, 14.28], [3.77, 2.67, 15.54], [-2.52, 8.9, 15.54], [-2.52, 8.01, 16.79], [-1.26, 7.12, 16.79], [3.77, 2.67, 18.05], [2.51, 1.79, 18.05], [-2.52, 7.98, 19.35], [-1.26, 7.15, 19.34], [-1.24, 9.69, 20.42], [2.52, 1.92, 20.38], [3.77, 3.25, 7.11], [-2.52, 8.31, 7.11], [1.26, 2.65, 8.02], [-0.0, 1.8, 8.02], [-0.0, 0.89, 9.25], [-3.78, 7.12, 9.25], [1.26, 2.67, 10.51], [0.0, 1.78, 10.51], [0.0, 0.89, 11.76], [-3.77, 7.12, 11.76], [1.26, 2.67, 13.02], [0.0, 1.78, 13.02], [-0.0, 0.89, 14.28], [-3.77, 7.12, 14.28], [1.26, 2.67, 15.54], [0.0, 1.78, 15.54], [0.0, 0.89, 16.79], [-3.77, 7.12, 16.79], [1.26, 2.67, 18.05], [0.0, 1.78, 18.05], [0.0, 0.86, 19.34], [-3.77, 7.14, 19.35], [1.26, 2.58, 20.43], [0.0, 1.9, 20.4], [1.26, 3.25, 7.11], [-0.0, 1.2, 7.11], [1.26, 6.21, 8.02], [-0.0, 5.36, 8.02], [-0.0, 4.44, 9.25], [1.26, 3.56, 9.25], [1.26, 6.23, 10.51], [0.0, 5.34, 10.51], [0.0, 4.45, 11.76], [1.26, 3.56, 11.76], [1.26, 6.23, 13.02], [0.0, 5.34, 13.02], [0.0, 4.45, 14.28], [1.26, 3.56, 14.28], [1.26, 6.23, 15.54], [0.0, 5.34, 15.54], [0.0, 4.45, 16.79], [1.26, 3.56, 16.79], [1.26, 6.23, 18.04], [0.0, 5.34, 18.05], [0.0, 4.42, 19.34], [1.26, 3.59, 19.34], [1.26, 6.12, 20.41], [0.01, 5.46, 20.41], [1.26, 6.81, 7.11], [-0.0, 4.76, 7.11], [-3.77, 6.21, 8.02], [-0.0, 8.91, 8.02], [-0.0, 8.0, 9.25], [1.26, 7.12, 9.25], [-3.78, 6.23, 10.51], [0.0, 8.9, 10.51], [0.0, 8.01, 11.76], [1.26, 7.12, 11.76], [-3.77, 6.23, 13.02], [0.0, 8.9, 13.02], [-0.0, 8.01, 14.28], [1.26, 7.12, 14.28], [-3.77, 6.23, 15.54], [0.0, 8.9, 15.54], [0.0, 8.01, 16.79], [1.26, 7.12, 16.79], [-3.77, 6.23, 18.04], [0.0, 8.9, 18.05], [-0.0, 7.98, 19.33], [1.26, 7.15, 19.34], [-3.76, 6.09, 20.37], [0.0, 9.0, 20.42], [-3.78, 6.81, 7.11], [-0.0, 8.31, 7.11], [-1.26, 2.65, 8.02], [2.52, 5.36, 8.02], [2.52, 4.44, 9.25], [3.77, 3.56, 9.25], [-1.26, 2.67, 10.51], [2.52, 5.34, 10.51], [2.52, 4.45, 11.76], [3.77, 3.56, 11.76], [-1.26, 2.67, 13.02], [2.52, 5.34, 13.02], [2.52, 4.45, 14.28], [3.77, 3.56, 14.28], [-1.26, 2.67, 15.54], [2.52, 5.34, 15.54], [2.52, 4.45, 16.79], [3.77, 3.56, 16.79], [-1.25, 2.67, 18.05], [2.52, 5.35, 18.05], [2.52, 4.42, 19.34], [3.78, 3.59, 19.34], [-1.25, 2.56, 20.41], [2.52, 5.45, 20.42], [-1.26, 3.25, 7.11], [2.52, 4.76, 7.11], [0.96, 5.0, 40.89], [-1.92, 2.96, 40.89], [0.76, 2.23, 39.67], [-1.71, 5.72, 39.65], [2.04, 5.76, 39.68], [0.99, 7.23, 39.62], [3.08, 4.28, 39.63], [-1.95, 2.93, 38.37], [1.0, 5.02, 38.36], [-4.02, 6.81, 37.78], [-1.95, 8.26, 37.78], [0.81, 7.5, 36.49], [3.28, 4.01, 36.49], [-2.98, 7.54, 36.49], [1.01, 1.89, 36.5], [-1.95, 6.06, 36.5], [-1.94, 8.27, 35.21], [-4.03, 6.8, 35.21], [1.0, 5.03, 34.62], [-1.94, 2.93, 34.62], [0.81, 2.18, 33.33], [-1.74, 5.77, 33.33], [2.05, 5.76, 33.33], [1.0, 7.21, 33.33], [3.09, 4.3, 33.33], [-1.94, 2.93, 32.04], [1.0, 5.02, 32.04], [-4.03, 6.8, 31.45], [-1.94, 8.27, 31.45], [0.81, 7.52, 30.17], [3.29, 3.99, 30.17], [-2.98, 7.54, 30.17], [1.0, 1.88, 30.16], [-1.94, 6.08, 30.17], [-1.94, 8.27, 28.88], [-4.03, 6.8, 28.88], [1.0, 5.03, 28.29], [-1.94, 2.93, 28.29], [0.8, 2.18, 27.02], [-1.75, 5.78, 27.02], [2.05, 5.76, 27.01], [1.01, 7.23, 27.0], [3.08, 4.29, 26.99], [-1.95, 2.93, 25.71], [1.0, 5.03, 25.72], [-4.1, 6.81, 25.18], [-1.94, 8.23, 25.17], [0.77, 7.49, 23.73], [3.26, 3.99, 23.74], [-3.02, 7.53, 23.9], [1.03, 1.92, 23.91], [-2.05, 6.0, 23.92], [-1.94, 8.19, 22.64], [-4.13, 6.86, 22.66]], "relaxed_positions_A": [[-1.26, 6.21, 8.02], [-2.52, 5.36, 8.02], [-2.52, 4.44, 9.25], [-1.26, 3.56, 9.25], [-1.26, 6.23, 10.51], [-2.52, 5.34, 10.51], [-2.52, 4.45, 11.76], [-1.26, 3.56, 11.76], [-1.26, 6.23, 13.02], [-2.52, 5.34, 13.02], [-2.52, 4.45, 14.28], [-1.26, 3.56, 14.28], [-1.26, 6.23, 15.54], [-2.52, 5.34, 15.54], [-2.52, 4.45, 16.79], [-1.26, 3.56, 16.79], [-1.26, 6.23, 18.05], [-2.52, 5.34, 18.05], [-2.52, 4.42, 19.33], [-1.26, 3.58, 19.34], [-1.26, 6.14, 20.44], [-2.52, 5.42, 20.45], [-1.26, 6.81, 7.11], [-2.52, 4.76, 7.11], [-1.26, 9.77, 8.02], [2.52, 1.8, 8.02], [-2.52, 8.0, 9.25], [-1.26, 7.12, 9.25], [-1.26, 9.79, 10.51], [-2.52, 8.9, 10.51], [-2.52, 8.01, 11.76], [-1.26, 7.12, 11.76], [3.77, 2.67, 13.02], [-2.52, 8.9, 13.02], [-2.52, 8.01, 14.28], [-1.26, 7.12, 14.28], [3.77, 2.67, 15.54], [-2.52, 8.9, 15.54], [-2.52, 8.01, 16.79], [-1.26, 7.12, 16.79], [3.77, 2.67, 18.05], [2.52, 1.78, 18.05], [-2.52, 7.98, 19.33], [-1.26, 7.15, 19.34], [-1.26, 9.7, 20.44], [2.52, 1.88, 20.43], [3.77, 3.25, 7.11], [-2.52, 8.31, 7.11], [1.26, 2.65, 8.02], [-0.0, 1.8, 8.02], [-0.0, 0.89, 9.25], [-3.78, 7.12, 9.25], [1.26, 2.67, 10.51], [0.0, 1.78, 10.51], [0.0, 0.89, 11.76], [-3.77, 7.12, 11.76], [1.26, 2.67, 13.02], [0.0, 1.78, 13.02], [0.0, 0.89, 14.28], [-3.77, 7.12, 14.28], [1.26, 2.67, 15.54], [0.0, 1.78, 15.54], [0.0, 0.89, 16.79], [-3.77, 7.12, 16.79], [1.26, 2.66, 18.05], [-0.0, 1.78, 18.05], [-0.0, 0.86, 19.33], [-3.78, 7.15, 19.33], [1.26, 2.58, 20.45], [-0.0, 1.87, 20.44], [1.26, 3.25, 7.11], [-0.0, 1.2, 7.11], [1.26, 6.21, 8.02], [-0.0, 5.36, 8.02], [-0.0, 4.44, 9.25], [1.26, 3.56, 9.25], [1.26, 6.23, 10.51], [0.0, 5.34, 10.51], [0.0, 4.45, 11.76], [1.26, 3.56, 11.76], [1.26, 6.23, 13.02], [0.0, 5.34, 13.02], [0.0, 4.45, 14.28], [1.26, 3.56, 14.28], [1.26, 6.23, 15.54], [0.0, 5.34, 15.54], [0.0, 4.45, 16.79], [1.26, 3.56, 16.79], [1.25, 6.22, 18.05], [-0.01, 5.34, 18.05], [-0.0, 4.42, 19.33], [1.25, 3.58, 19.33], [1.26, 6.14, 20.44], [-0.0, 5.43, 20.44], [1.26, 6.81, 7.11], [-0.0, 4.76, 7.11], [-3.77, 6.21, 8.02], [-0.0, 8.91, 8.02], [-0.0, 8.0, 9.25], [1.26, 7.12, 9.25], [-3.78, 6.23, 10.51], [0.0, 8.9, 10.51], [0.0, 8.01, 11.76], [1.26, 7.12, 11.76], [-3.77, 6.23, 13.02], [0.0, 8.9, 13.02], [0.0, 8.01, 14.28], [1.26, 7.12, 14.28], [-3.77, 6.23, 15.54], [0.0, 8.9, 15.54], [0.0, 8.01, 16.79], [1.26, 7.12, 16.79], [-3.78, 6.23, 18.05], [-0.0, 8.9, 18.05], [-0.0, 7.98, 19.33], [1.25, 7.14, 19.33], [-3.77, 6.13, 20.43], [-0.0, 8.99, 20.44], [-3.78, 6.81, 7.11], [-0.0, 8.31, 7.11], [-1.26, 2.65, 8.02], [2.52, 5.36, 8.02], [2.52, 4.44, 9.25], [3.77, 3.56, 9.25], [-1.26, 2.67, 10.51], [2.52, 5.34, 10.51], [2.52, 4.45, 11.76], [3.77, 3.56, 11.76], [-1.26, 2.67, 13.02], [2.52, 5.34, 13.02], [2.52, 4.45, 14.28], [3.77, 3.56, 14.28], [-1.26, 2.67, 15.54], [2.52, 5.34, 15.54], [2.52, 4.45, 16.79], [3.77, 3.56, 16.79], [-1.26, 2.67, 18.05], [2.51, 5.34, 18.05], [2.51, 4.42, 19.33], [3.77, 3.59, 19.33], [-1.26, 2.58, 20.45], [2.51, 5.43, 20.44], [-1.26, 3.25, 7.11], [2.52, 4.76, 7.11], [0.92, 5.01, 41.08], [-1.97, 2.97, 41.08], [0.72, 2.24, 39.86], [-1.76, 5.73, 39.85], [1.99, 5.76, 39.88], [0.95, 7.24, 39.82], [3.04, 4.29, 39.83], [-2.0, 2.94, 38.56], [0.96, 5.03, 38.56], [-4.07, 6.82, 37.98], [-1.99, 8.27, 37.98], [0.77, 7.51, 36.69], [3.24, 4.02, 36.69], [-3.03, 7.55, 36.68], [0.97, 1.9, 36.69], [-2.0, 6.07, 36.69], [-1.98, 8.27, 35.4], [-4.08, 6.81, 35.4], [0.95, 5.03, 34.81], [-1.98, 2.94, 34.81], [0.76, 2.19, 33.53], [-1.79, 5.78, 33.53], [2.0, 5.77, 33.53], [0.96, 7.22, 33.52], [3.05, 4.31, 33.53], [-1.98, 2.94, 32.24], [0.95, 5.03, 32.24], [-4.08, 6.81, 31.65], [-1.98, 8.28, 31.65], [0.76, 7.53, 30.36], [3.24, 4.0, 30.36], [-3.03, 7.54, 30.36], [0.96, 1.88, 30.36], [-1.98, 6.09, 30.36], [-1.98, 8.27, 29.07], [-4.08, 6.81, 29.08], [0.95, 5.03, 28.48], [-1.98, 2.94, 28.48], [0.76, 2.19, 27.24], [-1.79, 5.78, 27.24], [2.0, 5.77, 27.2], [0.97, 7.24, 27.2], [3.04, 4.29, 27.19], [-1.99, 2.94, 25.91], [0.96, 5.04, 25.91], [-4.09, 6.83, 25.45], [-1.97, 8.26, 25.44], [0.74, 7.54, 24.03], [3.25, 3.99, 24.03], [-3.03, 7.54, 24.15], [1.0, 1.93, 24.18], [-2.04, 6.04, 24.18], [-1.94, 8.25, 22.92], [-4.14, 6.84, 22.93]], "largest_force_eV_per_A": 0.168}, "spins_of_the_dangling_bonds": ["from a start with alternating spins, and in our DFT code's spheres, the 12 atoms with dangling bonds on C's joining face keep 0.26 µB, of both signs, when it's bare, and 0.25 to 0.27 µB, of both signs, in the joined cell", "spin on the dangling bonds of its joining face lowers C's bare slab by 0.32 J/m², once it's relaxed again", "starting the dangling bonds with spin lowers the joined cell by 0.30 J/m², once it's relaxed again"], "notes_on_the_results": {"warnings": ["Alone, the slab of C has states deep in its gap, as a face that isn't fully reconstructed does. Its bare levels, the dipole and the work may therefore be far from a real surface's, and so may the line-up where the crystals hardly bond.", "The dangling bonds' spins were started only in the collinear ways that the method names, on structures that were found without them. r²SCAN often favours magnetism too much, and the real face may have none."]}, "run_times": ["structure search with the learned potential PET-MAD and D3 (198 atoms): 814 s on 16 vCPUs (AMD EPYC).", "r²SCAN+rVV10 potentials and edges of a bulk crystal in our DFT code, 2 runs (2 to 9 atoms): 5 to 7 s each on 16 vCPUs (AMD EPYC).", "HSE06 band edges of a bulk crystal in our DFT code, 2 runs (2 to 9 atoms): 4 to 7 s each on 16 vCPUs (AMD EPYC).", "r²SCAN+rVV10 relaxation of a slab in our DFT code, 3 runs (54 to 198 atoms): 44 to 1,093 s each on 16 vCPUs (Intel Xeon).", "r²SCAN+rVV10 single point of a slab in our DFT code, 3 runs (54 to 198 atoms): 61 to 251 s each on 16 vCPUs (Intel Xeon).", "r²SCAN+rVV10 single point of a slab, from further starts of its spins, in our DFT code, 4 runs (144 to 198 atoms): 73 to 1,338 s each on 16 vCPUs (AMD EPYC, Intel Xeon).", "r²SCAN+rVV10 relaxation of a slab, from further starts of its spins, in our DFT code, 3 runs (144 to 198 atoms): 249 to 1,891 s each on 16 vCPUs (AMD EPYC, Intel Xeon).", "HSE06 band edges of C, at listed points and over the zone, in our DFT code (2 atoms): 6 s on 16 vCPUs (AMD EPYC).", "HSE06 band edges of Cs₂GeF₆, at listed points and over the zone, in our DFT code (9 atoms): 10 s on 16 vCPUs (Intel Xeon)."]}